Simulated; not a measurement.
{"formula": "TaAsO4", "space_group": "P-1", "property": "Bader charges", "method": {"name": "r²SCAN, with Bader's analysis of the density", "program": "our DFT code", "known_error": "In our tests on over 100 crystals, our DFT code's and VASP's mean charges of an element differed by 0.01 e in the median, and by about 0.3 e at most, in perchlorates, where our DFT code's match a calculation with all the electrons."}, "notes": ["Sites are numbered by element in the order of the structure's list, and are given only where an element's atoms differ by 0.05 e or more.", "A Bader charge is not an oxidation state: in a salt it's usually smaller, and in an alloy it also counts how the atoms share the space.", "Our own script averages the atoms' charges, and gives any maximum of the density on a bond between two like atoms of a non-metal or metalloid to those atoms.", "The values leave out spin–orbit coupling.", "The remaining notes are on the crystal's structure and ground state.", "In a wide-gap oxide of Ti, V, Nb, Ta, Mo or W, the gap in r²SCAN is typically 0 to 15% below the measured edge of absorption, by our tests."], "structure": {"cell": {"a": 5.475, "b": 7.587, "c": 8.067, "alpha": 102.44, "beta": 91.42, "gamma": 93.42}, "sites": [["Ta", "2i", 0.2328, 0.3364, 0.2002], ["Ta", "2i", 0.2464, 0.3317, 0.6786], ["As", "2i", 0.1294, 0.8633, 0.1376], ["As", "2i", 0.2981, 0.875, 0.6684], ["O", "2i", 0.0189, 0.916, 0.8129], ["O", "2i", 0.0654, 0.8124, 0.3346], ["O", "2i", 0.0695, 0.5477, 0.7512], ["O", "2i", 0.1518, 0.2775, 0.954], ["O", "2i", 0.2684, 0.3392, 0.4534], ["O", "2i", 0.3973, 0.1006, 0.6749], ["O", "2i", 0.4462, 0.5391, 0.2115], ["O", "2i", 0.4864, 0.1609, 0.1769]], "relaxed_in": "r²SCAN", "starting_structure": "a guess, made by putting other elements into another crystal's structure, and relaxing or resizing it with learned potentials"}, "values": {"mean_charges_e": {"Ta": 3.04, "As": 1.86, "O": -1.22}, "charges_of_unlike_sites_e": {"O1": -1.24, "O2": -1.21, "O3": -1.22, "O4": -1.26, "O5": -1.2, "O6": -1.23, "O7": -1.19, "O8": -1.22}, "mean_basin_volumes_Å3": {"Ta": 9.4, "As": 15.1, "O": 14.3}}, "ground_state": {"method": "r²SCAN", "program": "our DFT code", "energy_above_hull_meV_per_atom": 24, "magnetic_order": "none"}, "run_times": {"this_property": ["Our DFT code, r²SCAN single point with Bader charges (24 atoms, 120 k-points): 22 s on 16 vCPUs (AMD EPYC)."]}}